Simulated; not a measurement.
{"formula": "Fr2PoO3", "space_group": "P-3", "property": "relaxed structure and formation energy", "method": {"name": "r²SCAN+rVV10", "program": "our DFT code", "known_error": "On compounds with a large volume per atom in our tests, it missed measured formation enthalpies by 0.06 eV per atom and volumes by 1.7% on average."}, "notes": ["The values with spin–orbit coupling rest on a further run, with no atom moved. All the others leave it out. In our tests on six compounds, our DFT code and VASP differed by 0.01 eV per atom on average in the coupling's effect on the formation energy.", "The hull is built from a list of measured and predicted phases of these elements, in the same method. Most of those were relaxed by a learned potential and then loosely by DFT, which in a few left the potential's cell as it was.", "The density takes Po's mass number as 209.", "A label such as Fr1 counts that element's sites, in the structure's order.", "Nearly all the compounds of Fr and Po from which the hull is built are copies of like elements' compounds, so a missing competing phase is likelier than usual.", "Polonium and francium have no stable isotopes, so this crystal is radioactive."], "caution": "Some of these results are doubtful; see the notes after them.", "structure": {"cell": {"a": 6.931, "c": 7.942}, "sites": [["Fr", "1a", 0, 0, 0], ["Fr", "1b", 0, 0, 0.5], ["Fr", "2d", "1/3", "2/3", 0.1209], ["Po", "2d", "1/3", "2/3", 0.6407], ["O", "6g", 0.1183, 0.3912, 0.7576]], "relaxed_in": "r²SCAN+rVV10", "before_relaxation": {"source": "a guess, made by putting other elements into another crystal's structure, with its cell estimated from like compounds, by learned potentials and a fit to DFT's volumes", "space_group": "P-3", "cell": {"a": 7.055, "c": 8.178}, "sites": [["Fr", "1a", 0, 0, 0], ["Fr", "1b", 0, 0, 0.5], ["Fr", "2d", "1/3", "2/3", 0.1261], ["Po", "2d", "1/3", "2/3", 0.6475], ["O", "6g", 0.1194, 0.3839, 0.7636]]}}, "values": {"formation_energy_eV_per_atom": -1.414, "energy_above_hull_meV_per_atom": 0, "band_gap_eV": 3.54, "gap_is_direct": false, "least_direct_gap_eV": 3.68, "density_g_per_cm3": 7.07, "volume_Å3_per_atom": 27.53, "magnetic_order": "none", "formation_energy_with_spin_orbit_eV_per_atom": -1.336, "band_gap_with_spin_orbit_eV": 3.45, "least_direct_gap_with_spin_orbit_eV": 3.6, "dimensions_of_bonding": 3, "is_polar": false, "nearest_neighbours_Å": {"Po–O": 1.97, "Fr–O": 3.08}, "neighbours": {"Fr1": "6 O at 3.08 Å [FrO₆ octahedron, angles 85 to 95°]", "Fr2": "6 O at 3.16 Å [FrO₆ octahedron, angles 83 to 97°]", "Fr3": "6 O (3 at 3.10 and 3 at 3.37 Å) [3 more O at 4.13 Å]", "Po": "3 O at 1.97 Å [PoO₃, with angles of 100°]", "O": "1 Po at 1.97 Å and 4 Fr at 3.08 to 3.37 Å"}, "shortest_distances_of_other_pairs_Å": {"Fr–Po": 3.81, "Fr–Fr": 3.97}, "lowest_mixture_of_other_formulas": [{"formula": "Fr4PoO4", "space_group": "P-1", "share_of_atoms": 0.5, "formation_energy_eV_per_atom": -1.367, "structure_is_by_analogy": true}, {"formula": "Fr2Po2O5", "space_group": "Pbca", "share_of_atoms": 0.5, "formation_energy_eV_per_atom": -1.35, "structure_is_by_analogy": true}], "energy_above_that_mixture_meV_per_atom": -55}, "notes_on_the_results": {"notes": ["DFT reaches this structure both by itself and after a learned potential has taken the relaxation's first steps. No distortion of lower symmetry was looked for, except any that an order of spins or orbitals brings, so the crystal may be unstable against one.", "The formation energy is relative to bcc Fr (a calculated form, as the solid has never been made), simple cubic Po and O₂ molecules.", "Another structure of this formula, one built by analogy with a form of Rb₂PbO₃, in space group Pnma, lies 1 meV per atom above the crystal, which counts as a tie, and its volume is about 6% smaller.", "The relaxed crystal is itself among the listed phases, one built by analogy with a form of K₂TeO₃.", "No moments survive from a start with parallel spins.", "The band gap is indirect, from A to a point near k = (0.33, 0.33, 0.29). The least direct gap lies at a point near k = (0.28, 0.33, 0.38). Here k is in the reciprocal axes of the conventional cell.", "Spin–orbit coupling narrows the gap in r²SCAN+rVV10 little, if at all. In our tests on such compounds of Pb, Bi or Po, that gap was typically 20 to 30% narrower than HSE06's, which may itself be too wide."]}, "run_times": {"relaxation_and_ground_state": ["The learned potential PET-MAD, first guess at the structure, which DFT may not use (12 atoms): 14 s on 4 vCPUs (Intel Xeon).", "Our DFT code, r²SCAN+rVV10 single point, 3 runs (12 atoms): from 21 s (18 k-points) to 73 s (36 k-points, spin-polarised) on 4 vCPUs (Intel Xeon), summing to 2.7 min.", "Our DFT code, r²SCAN+rVV10 single point (12 atoms, 135 k-points): 9 s on 16 vCPUs (AMD EPYC).", "Our DFT code, r²SCAN+rVV10 relaxation, 2 runs (12 atoms, 36 k-points): 21 s (2 steps) and 2.5 min (16 steps) on 16 vCPUs (Intel Xeon).", "Our DFT code, r²SCAN+rVV10 relaxation (12 atoms, 18 k-points, 7 steps): 2.0 min on 4 vCPUs (Intel Xeon).", "Our DFT code, r²SCAN+rVV10 single point with band energies, 2 runs (12 atoms, 36 k-points): 9 s (bands at 49 k-points) and 14 s (bands at 39 k-points) on 16 vCPUs.", "Our DFT code, r²SCAN+rVV10 single point with band energies (12 atoms, 36 k-points, bands at 14 k-points): 39 s on 4 vCPUs (Intel Xeon).", "Our DFT code, r²SCAN+rVV10+SOC single point with band energies (12 atoms, 18 k-points, bands at 11 k-points): 46 s on 16 vCPUs (Intel Xeon).", "Together these used 88 vCPU-minutes."]}}